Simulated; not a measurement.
{"material": "Cmcm BaPdS₂(110) on P6₃/mmc WS₂(0001)", "family": "junctions of semiconductors and insulators", "design": {"substrate": "WS2", "film": "BaPdS2", "fit": 1}, "method": "One abrupt interface between two stoichiometric slabs in vacuum, at 0 K, with the film strained to the substrate. Indices are on the axes of each space group's standard setting. Each crystal was relaxed beforehand in r²SCAN+rVV10 in VASP. The learned potential PET-MAD ranked its faces and endings, and with D3 chose the arrangement, and but for magnetic metals and some other magnets set the film's thinning and inner displacements and each slab's far face, which DFT holds as they are. r²SCAN+rVV10 in our DFT code (PAW, 480 eV, dipole correction) relaxed up to 6 Å on each side of the interface, and the same atoms of each slab alone, for up to three pairs of endings. The values are those of the pair with the highest work of separation less the cost of its two cuts, which is the potential's less what the bare slabs gain in DFT. Band edges are those of the unstrained bulk crystals in HSE06, plus any spin–orbit shift from r²SCAN in VASP, lined up by the atoms' potentials in each slab's middle, and followed to the interface along any field there.", "check_against_measurements": {"summary": "The valence offsets were compared with published measurements on 103 pairs, whatever face was measured, and the conduction offsets on 40, many of them derived from measured gaps. They were 0.91 and 0.93 eV off (root mean square). Half of the valence offsets were within 0.38 eV, but 19 missed by over 1 eV, and the worst by 3.9 eV. Sorted afterwards, those with a face that is said to be made neutral by a partly filled plane, or with a warning of a field, did no better than predicting no change, and those with a gap of over 6 eV were about 1.2 eV off. The work and the dipole are unchecked. About a fifth of the library was added after this comparison: most of its magnets, ordered alloys and semimetals, every crystal of over 24 atoms, and those with Pr, Nd or a noble gas.", "properties": {"valence offset": {"bar": "missed, with a mean error in a change of 0.92 eV, against a bar of 0.35 and 1.76 for predicting no change", "least_change_taken_as_resolved": "0.95 eV"}, "conduction offset": {"bar": "missed, with a mean error in a change of 0.70 eV, against a bar of 0.35 and 1.42 for predicting no change", "least_change_taken_as_resolved": "0.95 eV"}}}, "warnings": ["Nothing tests how far the two crystals would react in time, or whether this interface could be grown. Other faces, endings or oxygen contents can give very different values."], "substrate": {"formula": "WS2", "space_group": "P6_3/mmc", "lattice_lengths_A": [3.167, 3.167, 12.419], "face": "(0001)", "cells_in_the_ending": 1, "outer_planes_before_relaxing": "S, W at 1.6 Å", "on_the_relaxed_bare_face": "each element's outermost atom lies at a depth of 0.0 Å for S and 1.6 Å for W", "hse06_gap_eV": 1.5, "r2scan_rvv10_gap_without_spin_orbit_coupling_eV": 1.11, "spin_orbit_coupling_included": true, "bare_ionisation_energy_eV": 5.46, "bare_electron_affinity_eV": 3.95}, "film": {"formula": "BaPdS2", "space_group": "Cmcm", "lattice_lengths_A": [6.777, 10.667, 5.605], "face": "(110)", "cells_in_the_ending": 1, "outer_planes_before_relaxing": "BaS, S at 1.2 Å, Pd₂ at 2.0 Å, S at 2.8 Å", "on_the_relaxed_bare_face": "each element's outermost atom lies at a depth of 0.0 Å for S, 0.2 Å for Ba and 1.9 Å for Pd", "note": "The lattice lengths are the unstrained crystal's, and the bare levels the strained film's.", "hse06_gap_eV": 1.2, "r2scan_rvv10_gap_without_spin_orbit_coupling_eV": 0.33, "spin_orbit_coupling_included": true, "bare_ionisation_energy_eV": 4.07, "bare_electron_affinity_eV": 2.87}, "fit": "1 cell of BaPdS₂(110) on 4 of WS₂(0001), with [001] along [1-100], in 34.8 Å² and 80 atoms; the film is strained by +0.2% and −2.1% in the plane and +0.7% along its normal", "values": {"valence_offset_eV": 0.56, "conduction_offset_eV": 0.26, "work_of_separation_J_per_m2": 0.38, "shortest_distance_across_A": 3.32, "interface_dipole_eV": -0.82, "alignment": "staggered (type II), with the lower conduction edge in WS₂ and the higher valence edge in BaPdS₂"}, "standard_errors": {}, "definitions": {"valence_offset_eV": "The film's valence edge less the substrate's.", "conduction_offset_eV": "The film's conduction edge less the substrate's.", "work_of_separation_J_per_m2": "The energy to part the interface into two relaxed slabs, with the film still strained.", "shortest_distance_across_A": "The shortest distance between an atom of the substrate and one of the film.", "interface_dipole_eV": "How far joining raises the film's levels against the substrate's, from where a common vacuum level puts them."}, "search": ["the learned potential PET-MAD, with D3's dispersion, relaxed 32 placings, and has a work of separation of 0.56 J/m² for this one", "WS₂ ends, before relaxing and in one cell of its face, in S, W at 1.6 Å", "BaPdS₂ ends, before relaxing and in one cell of its face, in BaS, S at 1.2 Å, Pd₂ at 2.0 Å, S at 2.8 Å"], "other_endings": [], "bonding": "shortest distance across 3.32 Å (S–S, the film's atom first); contacts within 1.17 times their covalent radii and 0.7 Å of both atoms' shortest: Ba–S 8.6 per nm² at 3.45–3.59 Å", "structure": {"cell_A": [[0.0, 5.486, 0.0], [-6.335, 0.0, 0.0], [0.0, 0.0, 60.48]], "symbols": "S W S S W S S W S S W S S W S S W S S W S S W S S W S S W S S W S S W S S W S S W S S W S S W S Ba S S Pd Pd S S Ba Ba S S Pd Pd S S Ba Ba S S Pd Pd S S Ba Ba S S Pd Pd S S Ba", "substrate_atoms": 48, "positions_from_the_learned_potential_A": [[-1.58, 0.91, 7.42], [-3.17, 1.83, 8.98], [-1.58, 0.91, 10.54], [-3.17, 1.83, 13.59], [-1.58, 0.91, 15.15], [-3.17, 1.83, 16.72], [-1.58, 0.91, 19.8], [-3.17, 1.83, 21.36], [-1.58, 0.91, 22.93], [-3.16, 1.83, 25.99], [-1.58, 0.92, 27.55], [-3.17, 1.84, 29.1], [-3.17, 3.66, 7.42], [-4.75, 4.57, 8.98], [-3.17, 3.66, 10.54], [-4.75, 4.57, 13.59], [-3.17, 3.66, 15.15], [-4.75, 4.57, 16.72], [-3.17, 3.66, 19.8], [-4.75, 4.57, 21.36], [-3.17, 3.66, 22.93], [-4.75, 4.58, 25.99], [-3.16, 3.66, 27.54], [-4.75, 4.57, 29.1], [-4.75, 0.91, 7.42], [-0.0, 1.83, 8.98], [-4.75, 0.91, 10.54], [-6.33, 1.83, 13.59], [-4.75, 0.91, 15.15], [-6.33, 1.83, 16.72], [-4.75, 0.91, 19.8], [-6.33, 1.83, 21.36], [-4.75, 0.91, 22.93], [-6.33, 1.83, 25.98], [-4.76, 0.92, 27.55], [-0.0, 1.84, 29.12], [-6.33, 3.66, 7.42], [-1.58, 4.57, 8.98], [-6.33, 3.66, 10.54], [-1.58, 4.57, 13.59], [-0.0, 3.66, 15.15], [-1.58, 4.57, 16.72], [-0.0, 3.66, 19.8], [-1.58, 4.57, 21.36], [-0.0, 3.66, 22.93], [-1.58, 4.58, 25.98], [-6.33, 3.66, 27.55], [-1.58, 4.57, 29.1], [-5.35, 2.87, 52.86], [-2.13, 2.87, 53.06], [-0.19, 0.13, 51.98], [-1.98, 1.49, 51.17], [-1.97, 4.24, 51.16], [-3.71, 2.87, 50.3], [-1.88, 0.13, 49.2], [-5.1, 0.12, 49.08], [-2.36, 2.87, 47.4], [-5.56, 2.88, 47.3], [-3.76, 0.11, 46.16], [-5.53, 1.5, 45.37], [-5.53, 4.24, 45.37], [-0.96, 2.89, 44.58], [-5.5, 0.13, 43.45], [-2.36, 0.13, 43.35], [-6.01, 2.87, 41.63], [-2.87, 2.88, 41.54], [-1.07, 0.11, 40.4], [-2.84, 1.5, 39.61], [-2.84, 4.24, 39.61], [-4.61, 2.89, 38.82], [-2.81, 0.13, 37.68], [-6.01, 0.13, 37.58], [-3.3, 2.88, 35.85], [-0.19, 2.88, 35.86], [-4.66, 0.13, 34.67], [-0.09, 1.51, 33.88], [-0.09, 4.24, 33.86], [-1.85, 2.87, 33.01], [-6.29, 0.14, 32.02], [-3.07, 0.11, 31.97]], "relaxed_positions_A": [[-1.58, 0.91, 7.42], [-3.17, 1.83, 8.98], [-1.58, 0.91, 10.54], [-3.17, 1.83, 13.59], [-1.58, 0.91, 15.15], [-3.17, 1.83, 16.72], [-1.58, 0.91, 19.8], [-3.17, 1.83, 21.36], [-1.58, 0.91, 22.93], [-3.17, 1.82, 26.01], [-1.58, 0.91, 27.57], [-3.17, 1.83, 29.13], [-3.17, 3.66, 7.42], [-4.75, 4.57, 8.98], [-3.17, 3.66, 10.54], [-4.75, 4.57, 13.59], [-3.17, 3.66, 15.15], [-4.75, 4.57, 16.72], [-3.17, 3.66, 19.8], [-4.75, 4.57, 21.36], [-3.17, 3.66, 22.93], [-4.76, 4.57, 26.0], [-3.17, 3.66, 27.56], [-4.75, 4.57, 29.13], [-4.75, 0.91, 7.42], [-0.0, 1.83, 8.98], [-4.75, 0.91, 10.54], [-6.33, 1.83, 13.59], [-4.75, 0.91, 15.15], [-6.33, 1.83, 16.72], [-4.75, 0.91, 19.8], [-6.33, 1.83, 21.36], [-4.75, 0.91, 22.93], [-6.34, 1.83, 26.0], [-4.76, 0.91, 27.57], [-0.0, 1.83, 29.14], [-6.33, 3.66, 7.42], [-1.58, 4.57, 8.98], [-6.33, 3.66, 10.54], [-1.58, 4.57, 13.59], [0.0, 3.66, 15.15], [-1.58, 4.57, 16.72], [0.0, 3.66, 19.8], [-1.58, 4.57, 21.36], [0.0, 3.66, 22.93], [-1.58, 4.57, 26.0], [-6.34, 3.65, 27.57], [-1.59, 4.56, 29.13], [-5.33, 2.88, 52.9], [-2.12, 2.88, 53.1], [-0.17, 0.14, 52.02], [-1.96, 1.5, 51.21], [-1.96, 4.25, 51.2], [-3.7, 2.88, 50.34], [-1.87, 0.14, 49.24], [-5.08, 0.14, 49.12], [-2.35, 2.88, 47.44], [-5.54, 2.89, 47.34], [-3.74, 0.12, 46.2], [-5.51, 1.51, 45.41], [-5.51, 4.25, 45.41], [-0.95, 2.9, 44.62], [-5.49, 0.14, 43.48], [-2.35, 0.14, 43.39], [-5.99, 2.88, 41.67], [-2.85, 2.89, 41.58], [-1.05, 0.12, 40.44], [-2.82, 1.51, 39.65], [-2.82, 4.25, 39.65], [-4.59, 2.9, 38.85], [-2.79, 0.14, 37.72], [-5.99, 0.14, 37.62], [-3.28, 2.88, 35.9], [-0.17, 2.89, 35.83], [-4.69, 0.14, 34.72], [-0.1, 1.52, 33.87], [-0.09, 4.25, 33.86], [-1.86, 2.88, 33.01], [-6.29, 0.15, 32.01], [-3.08, 0.13, 32.13]], "largest_force_eV_per_A": 0.013}, "run_times": ["structure search with the learned potential PET-MAD and D3 (80 atoms): 137 s on 16 vCPUs (AMD EPYC).", "r²SCAN+rVV10 potentials and edges of a bulk crystal in our DFT code, 2 runs (6 to 8 atoms): 7 to 9 s each on 16 vCPUs (AMD EPYC, Intel Xeon).", "HSE06 band edges of a bulk crystal in our DFT code, 2 runs (6 to 8 atoms): 10 to 12 s each on 16 vCPUs (AMD EPYC).", "r²SCAN+rVV10 relaxation of a slab in our DFT code, 3 runs (32 to 80 atoms): 36 to 200 s each on 16 vCPUs (AMD EPYC, Intel Xeon).", "r²SCAN+rVV10 single point of a slab in our DFT code, 3 runs (32 to 80 atoms): 17 to 113 s each on 16 vCPUs (AMD EPYC, Intel Xeon)."]}